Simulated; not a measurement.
{"series": "Reactions with SiH2 in the gas: insertion, at a precursor's F", "what_changes": "the precursor, which may be a fragment of one or the product of its earlier exchanges, and may never have been made", "about": "These values are gathered from the members' own records, and the series may have further members that aren't given here. A pair of members is compared in the methods that have both. The methods disagree on it if two put it in opposite orders, each by more than any stated margin, and it's otherwise too close to tell if one is within that margin. Signs are counted likewise. A percentage is null where the mean size is within the margin. Agreement between methods doesn't show that they're right.", "quantities": [{"quantity": "the reaction's enthalpy at 298 K, in kJ/mol", "methods_and_checks": ["Single points in def2-TZVPD in PySCF, on ωB97X-D3(BJ) structures (or in a few cases ωB97X-V's) that the learned potential OrbMol-v2 proposed, with harmonic thermal terms. Each is one reaction of free molecules in the gas, which was listed by rule, and the pair may react faster in another way. Against measurements on small molecules, ωB97M-V missed three of our five marks. Its reaction enthalpies are off by 7 kJ/mol on average (8%) in 27 cases with no transition metal, which passed, and by 20 (24%) in 14 with one, which missed. Its 16 rates of abstraction are off threefold on average, which passed. Its 12 other rates are off twentyfold, and their changes between like cases by 106%, which missed. The worst are its only two of transition metals: Ti(NMe2)4 with NH3 is ten million times too slow, for no known reason, and Fe(CO)4 with H2, which changes spin, 20,000 times too fast. Its 20 activation energies are off by 7 kJ/mol (42%), which missed. In that order CCSD(T), which lacks that Ti case, is off by 6%, 16%, elevenfold, eightfold and 21%. Four more cases have no calculated rate. Nearly all the rates are of silanes and germanes, and none is of Mo, W, Ru, Rh or Ir, nor of an exchange between centres, a silylation, an addition to an oxo or a transfer of O."], "members": [{"member": "AlF3 + SiH2 → Al(SiH2F)F2", "note": "Its own record has doubts.", "ωB97M-V": -168.8, "PW6B95-D3(BJ)": -183.9, "PBE0-D3(BJ)": -195.9, "r²SCAN-D4": -195.6}, {"member": "GaF3 + SiH2 → Ga(SiH2F)F2", "note": "Its own record has doubts.", "ωB97M-V": -304.3, "PW6B95-D3(BJ)": -315.0, "PBE0-D3(BJ)": -322.4, "r²SCAN-D4": -329.6}, {"member": "HfF4 + SiH2 → Hf(SiH2F)F3", "note": "Its own record has doubts.", "ωB97M-V": -111.5, "PW6B95-D3(BJ)": -125.1, "PBE0-D3(BJ)": -134.1, "r²SCAN-D4": -134.0}, {"member": "InF3 + SiH2 → In(SiH2F)F2", "note": "Its own record has doubts.", "ωB97M-V": -353.4, "PW6B95-D3(BJ)": -366.0, "PBE0-D3(BJ)": -373.0, "r²SCAN-D4": -379.5}, {"member": "MoF5 + SiH2 → Mo(SiH2F)F4", "note": "Its own record has doubts.", "ωB97M-V": -279.2, "PW6B95-D3(BJ)": -288.4, "PBE0-D3(BJ)": -291.7, "r²SCAN-D4": -290.1}, {"member": "MoO2F2 + SiH2 → MoO2(SiH2F)F", "note": "Its own record has doubts.", "ωB97M-V": -228.7, "PW6B95-D3(BJ)": -238.4, "PBE0-D3(BJ)": -243.6, "r²SCAN-D4": -238.0}, {"member": "MoOF4 + SiH2 → MoO(SiH2F)F3", "note": "Its own record has doubts.", "ωB97M-V": -259.2, "PW6B95-D3(BJ)": -267.1, "PBE0-D3(BJ)": -268.6, "r²SCAN-D4": -258.4}, {"member": "NbF5 + SiH2 → Nb(SiH2F)F4", "note": "Its own record has doubts.", "ωB97M-V": -186.2, "PW6B95-D3(BJ)": -199.4, "PBE0-D3(BJ)": -204.2, "r²SCAN-D4": -201.5}, {"member": "RuOF4 + SiH2 → RuO(SiH2F)F3", "note": "Its own record has doubts.", "ωB97M-V": -454.7, "PW6B95-D3(BJ)": -455.1, "PBE0-D3(BJ)": -453.5, "r²SCAN-D4": -440.2}, {"member": "SiF4 + SiH2 → SiH2FSiF3", "note": "Its own record has doubts.", "ωB97M-V": -178.0, "PW6B95-D3(BJ)": -191.8, "PBE0-D3(BJ)": -203.5, "r²SCAN-D4": -204.7}, {"member": "TaF5 + SiH2 → Ta(SiH2F)F4", "note": "Its own record has doubts.", "ωB97M-V": -165.2, "PW6B95-D3(BJ)": -179.2, "PBE0-D3(BJ)": -186.2, "r²SCAN-D4": -186.1}, {"member": "TiF4 + SiH2 → Ti(SiH2F)F3", "note": "Its own record has doubts.", "ωB97M-V": -145.8, "PW6B95-D3(BJ)": -156.3, "PBE0-D3(BJ)": -160.3, "r²SCAN-D4": -157.0}, {"member": "WF6 + SiH2 → W(SiH2F)F5", "note": "Its own record has doubts.", "ωB97M-V": -191.4, "PW6B95-D3(BJ)": -203.7, "PBE0-D3(BJ)": -206.0, "r²SCAN-D4": -200.8}, {"member": "WOF4 + SiH2 → WO(SiH2F)F3", "note": "Its own record has doubts.", "ωB97M-V": -216.0, "PW6B95-D3(BJ)": -226.2, "PBE0-D3(BJ)": -232.1, "r²SCAN-D4": -228.5}, {"member": "ZrF4 + SiH2 → Zr(SiH2F)F3", "note": "Its own record has doubts.", "ωB97M-V": -106.4, "PW6B95-D3(BJ)": -120.4, "PBE0-D3(BJ)": -128.9, "r²SCAN-D4": -129.4}], "agreement": {"margin": 4.0, "all methods": {"on_each_member's_sign": {"agree": 15, "disagree": 0}, "on_each_pair's_order": {"agree": 101, "disagree": 0, "too_close_to_tell": 4}}, "PW6B95-D3(BJ) against ωB97M-V": {"on_each_member's_sign": {"agree": 15, "disagree": 0}, "on_each_pair's_order": {"agree": 104, "disagree": 0, "too_close_to_tell": 1}, "mean_difference": -11.1, "mean_absolute_difference_as_percent_of_the_mean_size": 5.0, "mean_absolute_difference_in_changes_between_members_as_percent_of_their_mean_size": 3.6}, "PBE0-D3(BJ) against ωB97M-V": {"on_each_member's_sign": {"agree": 15, "disagree": 0}, "on_each_pair's_order": {"agree": 101, "disagree": 0, "too_close_to_tell": 4}, "mean_difference": -17.0, "mean_absolute_difference_as_percent_of_the_mean_size": 7.7, "mean_absolute_difference_in_changes_between_members_as_percent_of_their_mean_size": 7.4}, "r²SCAN-D4 against ωB97M-V": {"on_each_member's_sign": {"agree": 15, "disagree": 0}, "on_each_pair's_order": {"agree": 101, "disagree": 0, "too_close_to_tell": 4}, "mean_difference": -15.0, "mean_absolute_difference_as_percent_of_the_mean_size": 7.6, "mean_absolute_difference_in_changes_between_members_as_percent_of_their_mean_size": 12.1}}}, {"quantity": "the enthalpy of the fastest path's highest saddle over the free reactants at 298 K, in kJ/mol", "methods_and_checks": ["Single points in def2-TZVPD in PySCF, on ωB97X-D3(BJ) structures (or in a few cases ωB97X-V's) that the learned potential OrbMol-v2 proposed, with harmonic thermal terms. Each is one reaction of free molecules in the gas, which was listed by rule, and the pair may react faster in another way. Against measurements on small molecules, ωB97M-V missed three of our five marks. Its reaction enthalpies are off by 7 kJ/mol on average (8%) in 27 cases with no transition metal, which passed, and by 20 (24%) in 14 with one, which missed. Its 16 rates of abstraction are off threefold on average, which passed. Its 12 other rates are off twentyfold, and their changes between like cases by 106%, which missed. The worst are its only two of transition metals: Ti(NMe2)4 with NH3 is ten million times too slow, for no known reason, and Fe(CO)4 with H2, which changes spin, 20,000 times too fast. Its 20 activation energies are off by 7 kJ/mol (42%), which missed. In that order CCSD(T), which lacks that Ti case, is off by 6%, 16%, elevenfold, eightfold and 21%. Four more cases have no calculated rate. Nearly all the rates are of silanes and germanes, and none is of Mo, W, Ru, Rh or Ir, nor of an exchange between centres, a silylation, an addition to an oxo or a transfer of O."], "members": [{"member": "AlF3 + SiH2 → Al(SiH2F)F2", "note": "Its own record has doubts.", "ωB97M-V": -130.7, "PW6B95-D3(BJ)": -144.5, "PBE0-D3(BJ)": -151.0, "r²SCAN-D4": -156.6}, {"member": "HfF4 + SiH2 → Hf(SiH2F)F3", "note": "Its own record has doubts.", "ωB97M-V": -101.8, "PW6B95-D3(BJ)": -114.2, "PBE0-D3(BJ)": -120.0, "r²SCAN-D4": -124.6}, {"member": "SiF4 + SiH2 → SiH2FSiF3", "note": "Its own record has doubts.", "ωB97M-V": 10.5, "PW6B95-D3(BJ)": 2.3, "PBE0-D3(BJ)": -0.9, "r²SCAN-D4": -6.8}, {"member": "WF6 + SiH2 → W(SiH2F)F5", "note": "Its own record has doubts.", "ωB97M-V": 13.1, "PW6B95-D3(BJ)": 1.4, "PBE0-D3(BJ)": 3.1, "r²SCAN-D4": -4.5}, {"member": "ZrF4 + SiH2 → Zr(SiH2F)F3", "note": "Its own record has doubts.", "ωB97M-V": -99.3, "PW6B95-D3(BJ)": -112.4, "PBE0-D3(BJ)": -118.4, "r²SCAN-D4": -122.9}], "agreement": {"margin": 4.0, "all methods": {"on_each_member's_sign": {"agree": 3, "disagree": 2}, "on_each_pair's_order": {"agree": 8, "disagree": 0, "too_close_to_tell": 2}}, "PW6B95-D3(BJ) against ωB97M-V": {"on_each_member's_sign": {"agree": 3, "disagree": 0, "too_close_to_tell": 2}, "on_each_pair's_order": {"agree": 8, "disagree": 0, "too_close_to_tell": 2}, "mean_difference": -11.8, "mean_absolute_difference_as_percent_of_the_mean_size": 16.7, "mean_absolute_difference_in_changes_between_members_as_percent_of_their_mean_size": 3.2}, "PBE0-D3(BJ) against ωB97M-V": {"on_each_member's_sign": {"agree": 3, "disagree": 0, "too_close_to_tell": 2}, "on_each_pair's_order": {"agree": 8, "disagree": 0, "too_close_to_tell": 2}, "mean_difference": -15.8, "mean_absolute_difference_as_percent_of_the_mean_size": 22.2, "mean_absolute_difference_in_changes_between_members_as_percent_of_their_mean_size": 7.1}, "r²SCAN-D4 against ωB97M-V": {"on_each_member's_sign": {"agree": 3, "disagree": 2}, "on_each_pair's_order": {"agree": 8, "disagree": 0, "too_close_to_tell": 2}, "mean_difference": -21.4, "mean_absolute_difference_as_percent_of_the_mean_size": 30.2, "mean_absolute_difference_in_changes_between_members_as_percent_of_their_mean_size": 5.8}}}]}